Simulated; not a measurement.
{"formula": "K3RhO4", "space_group": "P-1", "property": "orbital make-up of the electronic states", "method": {"name": "r²SCAN, with Löwdin's projections of the states", "program": "our DFT code", "known_error": "In our tests on 61 crystals, our DFT code and VASP agreed within 0.05 eV on a centre and 1 point on a share nine times in ten, but another choice of orbitals often changes a share by 10 to 60% of itself, and typically moves a centre by 0.1 eV, or by 0.3 for an early metal's d and 0.7 for a metal's p."}, "notes": ["Our DFT code projects the states on free atoms' orbitals, made orthogonal by Löwdin's method, and our own script averages over energy, so counts and shares are approximate.", "A shell's centre is the mean energy of the middle 80% of its filled states, over all its element's atoms, and its marks are the means around their 10% and 90% points. Its count includes its share of the bonds, so a formally empty shell has one too.", "What a shell has below the lowest energy that is counted, as in the 2s bands of N, O and F, is left out, so its count can be short.", "Energies are from the valence-band top, and states are counted down to −12 eV, or −17 for K 3p. A shell may have gaps between its marks, so its centre is a mean and needn't be a level. Weight in a distant band can pull a mark far out, and the centre too.", "The shares of the highest filled and the lowest empty state are means over any states that are degenerate with them. Those within 0.3 eV can differ, since a flatter band nearby can outweigh that state.", "The rest of the states lies in shells that aren't named, such as most elements' outer s, or in no orbital, as between the atoms. Most metals' empty p shells aren't projected on, so their neighbours' counts and shares take in part of that weight."], "caution": "The crystal's structure or ground state is in some doubt; see the notes after the results.", "structure": {"cell": {"a": 6.238, "b": 6.33, "c": 7.432, "alpha": 102.96, "beta": 94.83, "gamma": 105.77}, "sites": [["K", "2i", 0.1608, 0.2864, 0.4601], ["K", "2i", 0.1635, 0.2762, 0.9758], ["K", "2i", 0.3336, 0.7249, 0.8415], ["Rh", "2i", 0.3472, 0.8162, 0.3251], ["O", "2i", 0.0605, 0.5765, 0.263], ["O", "2i", 0.2678, 0.976, 0.1648], ["O", "2i", 0.3284, 0.9192, 0.5732], ["O", "2i", 0.4999, 0.385, 0.7603]], "relaxed_in": "r²SCAN", "starting_structure": "a guess, made by putting other elements into another crystal's structure, and relaxing or resizing it with learned potentials"}, "values": {"filled_shells": {"K 3p": {"electrons_per_atom": 5.9, "centre_eV": -13.45, "lower_mark_eV": -13.8, "upper_mark_eV": -13.2}, "Rh 4d": {"electrons_per_atom": 6.7, "centre_eV": -4.37, "lower_mark_eV": -6.3, "upper_mark_eV": -0.2}, "O 2p": {"electrons_per_atom": 5.0, "centre_eV": -3.15, "lower_mark_eV": -5.9, "upper_mark_eV": -0.7}}, "shares_within_0.3_eV_of_the_valence_band_top_percent": {"O 2p": 57, "Rh 4d": 39, "the rest": 4}, "shares_within_0.3_eV_of_the_conduction_band_bottom_percent": {"O 2p": 49, "Rh 4d": 43, "the rest": 8}, "shares_of_the_highest_filled_state_percent": {"O 2p": 59, "Rh 4d": 38, "the rest": 3}, "shares_of_the_lowest_empty_state_percent": {"O 2p": 47, "Rh 4d": 43, "the rest": 10}}, "ground_state": {"method": "r²SCAN", "program": "our DFT code", "energy_above_hull_meV_per_atom": 0, "magnetic_order": "none"}, "notes_on_the_results": {"notes": ["The highest energy at which K 3p holds most of the states is −13.09 eV, and the next band begins 6.55 eV above that.", "The remaining notes are on the crystal's structure and ground state.", "In our tests on compounds of Rh, Ir, Pd, Pt or Au with oxygen or a halogen, so narrow a gap in r²SCAN was typically 45 to 65% narrower than HSE06's, which may itself be too wide."]}, "run_times": {"this_property": ["Our DFT code, r²SCAN single point with density of states (16 atoms, 100 k-points, 800-point k-mesh for the density of states): 73 s on 16 vCPUs (Intel Xeon)."]}}